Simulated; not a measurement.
{"subject": "Diffusion of C along the coincidence interface of Cu(111) with β-Si3N4(0001)", "series": ["Solutes and the host's own atoms diffusing along the coincidence interface of Cu(111) with β-Si3N4(0001), in which the moving element changes", "Diffusion of C along interfaces of Cu (fcc), in which the liner or cap changes"], "method": "Plane-wave PAW r²SCAN, at a cutoff of 510 eV, with no spin–orbit coupling, zero-point energy, tunnelling or entropy. The periodic cell has 116 sites and one defect, 7.6 Å from its images. Its size is fixed, as are the atoms at its second interface, 14.0 Å away through the Cu and 11.9 Å on the other side. The perfect crystal's cell has 108 sites, and meshes that are about as dense. A learned potential proposed the defect's forms and the hops between them, some of several atoms at once, from 4.5 Å into the Cu, where heights are negative, to 1.0 Å beyond the interface. The guest wasn't tried on the sites of the Si3N4 or inside that, where it may lie lower. An optimiser of ours then relaxed on r²SCAN's forces the forms that might be lowest, and the forms and saddles of the lowest routes, aiming at 0.03 eV/Å, on 6 k-points and with a Gaussian smearing of 0.25 eV. Those runs had no spin. For some lesser hop it found only a path that stays under the route's top, and no saddle. Hops in which atoms pass from site to site in a ring round the cell were left out. Each relaxed hop was traced from end to end, in steps that move no atom by more than about 1 Å, so a short one may have no points but its ends and its top. No frequencies were calculated. Each energy is a single point on 42 k-points, with a search for lower electronic states, extrapolated from a smearing of 0.15 eV. There the program solves a few k-points and interpolates to the rest, and the search's trials take a coarser mesh. The other methods are such single points on r²SCAN's deciding structures, on 42 k-points, scaled to their own volume of Cu: PBEsol (480 eV, lengths × 0.9964) and RPBE (480 eV, lengths × 1.0269). Lengths, charges and moments are r²SCAN's. A route is a chain of hops that carries C on without end, at least partly along the named direction, and its migration barrier is its highest point over that defect's lowest form. Each activation energy counts from the lowest state in its own cell, so where the interface binds the mover it can have a higher one than the crystal and still carry more. An activation energy adds the cost of forming that defect from the lowest state of C in the same cell, with the host's atoms taken from or given to the perfect crystal. C was made to travel only as an interstitial.", "known_errors": "In random cases without a gap, a second search, twice as hard and on another potential, changed the easiest direction's value by 0.03 eV on average (2% of the mean value), and by over 0.1 eV in 4 of 32, and the other direction's by 0.02 eV on average (1% of the mean value), and by over 0.1 eV in 3 of 32. In tests, mostly of metals' grain boundaries, a new search in a cell of about twice the area changed the easiest direction's value by 0.15 eV on average (8% of the mean value), and by over 0.1 eV in 7 of 12, and the other direction's by 0.13 eV on average (6% of the mean value), and by over 0.1 eV in 3 of 11. One ordered boundary or interface at 0 K isn't a real one, which is more disordered and has many routes.", "lab_check": "This sort missed its lab check, of activation energies along wires' interfaces. Differences between liners or caps were off by 0.39 eV, or 128% of their measured size. Real liners and caps are often amorphous, and ours are crystals.", "clean_interface": {"method": "r²SCAN", "surface_cells_of_wire_and_partner": [9, 1], "angle_between_their_shortest_lattice_vectors_deg": 0.0, "wire_strain_percent": 0, "partner_principal_strains_percent": [-0.3, -0.3], "wire_thickness_A": 14.0, "partner_thickness_A": 11.8, "wire_atoms_in_a_full_layer": 9, "wire_atoms_added_at_the_interface": -3, "wires_outer_layers": [{"atoms": 6, "spacing_from_the_partners_first_layer_A": 1.36}], "pairs_across_the_interface": {"Cu-N": {"shortest_A": 2.0, "within_2.44_A": {"pairs_per_nm2": 12.0, "mean_A": 2.01}}, "Cu-Si": {"shortest_A": 2.43, "within_2.92_A": {"pairs_per_nm2": 12.0, "mean_A": 2.51}}}, "work_of_parting_one_layer_within_the_wire_J_m2": 2.68, "found_by": "learned potentials' searches over translations and the number of the wire's atoms, with the lowest forms relaxed in r²SCAN. The orientation and termination were chosen, and the interface was kept sharp."}, "in_the_perfect_crystal": [{"defect": "C on a site", "searched": {"PET-MAD": {"starts": 5, "forms": 1}, "r²SCAN": {"forms": 1}}, "forms": [{"form": "A", "C": {"neighbours_A": {"Cu": [1.89, 1.89, 1.89, 1.89, 2.04]}, "next_atom_beyond_those_A": 2.96, "Voronoi_volume_A3": 9.7, "from_the_nearest_Cu_site_A": 1.55, "Bader_charge_e": -0.89}, "over_the_lowest_form_eV": {"r²SCAN": 0.0}}], "lowest_form_over_the_lowest_state_of_C_here_eV": {"r²SCAN": 1.0, "PBEsol": 1.09, "RPBE": 0.93}}, {"defect": "C as an interstitial", "searched": {"PET-MAD": {"starts": 19, "forms": 1, "paths": 3}, "r²SCAN": {"forms": 1, "paths": 1}}, "forms": [{"form": "A", "C": {"neighbours_A": {"Cu": [1.9, 1.91, 1.91, 1.91, 1.91, 1.91]}, "next_atom_beyond_those_A": 3.13, "Voronoi_volume_A3": 6.9, "Bader_charge_e": -1.01}, "over_the_lowest_form_eV": {"r²SCAN": 0.0}}], "lowest_form_over_the_lowest_state_of_C_here_eV": {"r²SCAN": 0.0, "PBEsol": 0.0, "RPBE": 0.0}, "main_hops": [{"hop": 1, "between_forms": ["A", "A"], "atoms_that_move_A": [["C", 2.53]], "C_at_the_top": {"neighbours_A": {"Cu": [1.78, 1.78, 2.07, 2.07, 2.08, 2.08]}, "next_atom_beyond_those_A": 2.88, "Voronoi_volume_A3": 7.6, "Bader_charge_e": -0.94}, "top_over_its_two_ends_eV": {"r²SCAN": [1.16, 1.16]}, "top_over_the_lowest_form_eV": {"r²SCAN": 1.16}}], "lowest_route_in_any_direction": {"hops_in_a_repeat": 1, "repeat_A": 2.53, "highest_hop": 1, "migration_barrier_eV": {"r²SCAN": 1.16, "PBEsol": 1.2, "RPBE": 1.06}}}], "at_the_interface": [{"defect": "C on a site", "searched": {"PET-MAD": {"starts": 21, "forms": 8}, "r²SCAN": {"forms": 1}}, "forms": [{"form": "A", "C": {"height_A": -1.11, "neighbours_A": {"Si": [1.89], "Cu": [1.93, 1.95, 1.97, 2.02]}, "next_atom_beyond_those_A": 2.46, "Voronoi_volume_A3": 9.0, "from_the_nearest_Cu_site_A": 1.53, "Bader_charge_e": -1.48}, "over_the_lowest_form_eV": {"r²SCAN": 0.0}}], "lowest_form_over_the_lowest_state_of_C_here_eV": {"r²SCAN": 0.65, "PBEsol": 0.75, "RPBE": 0.5}}, {"defect": "C as an interstitial", "searched": {"PET-MAD": {"starts": 111, "forms": 18, "paths": 113}, "r²SCAN": {"forms": 3, "paths": 2, "further_tops_looked_at": 4}}, "forms": [{"form": "A", "C": {"height_A": -1.12, "neighbours_A": {"Si": [1.89], "Cu": [1.95, 1.97, 1.99, 2.01]}, "next_atom_beyond_those_A": 2.54, "Voronoi_volume_A3": 9.1, "Bader_charge_e": -1.48}, "over_the_lowest_form_eV": {"r²SCAN": 0.0}}, {"form": "B", "C": {"height_A": -3.62, "neighbours_A": {"Cu": [1.88, 1.88, 1.89, 1.92, 1.93, 1.97]}, "next_atom_beyond_those_A": 3.01, "Voronoi_volume_A3": 7.0, "Bader_charge_e": -1.02}, "over_the_lowest_form_eV": {"r²SCAN": 1.02}}, {"form": "C", "C": {"height_A": -3.68, "neighbours_A": {"Cu": [1.89, 1.9, 1.91, 1.91, 1.92, 1.93]}, "next_atom_beyond_those_A": 3.07, "Voronoi_volume_A3": 7.0, "Bader_charge_e": -1.01}, "over_the_lowest_form_eV": {"r²SCAN": 1.11}}], "lowest_form_over_the_lowest_state_of_C_here_eV": {"r²SCAN": 0.0, "PBEsol": 0.0, "RPBE": 0.0}, "main_hops": [{"hop": 1, "between_forms": ["B", "C"], "atoms_that_move_A": [["C", 2.5]], "C_at_the_top": {"height_A": -3.59, "neighbours_A": {"Cu": [1.82, 1.85, 1.98, 2.03, 2.13, 2.24]}, "next_atom_beyond_those_A": 2.51, "Voronoi_volume_A3": 7.8, "Bader_charge_e": -0.97}, "top_over_its_two_ends_eV": {"r²SCAN": [0.64, 0.55]}, "top_over_the_lowest_form_eV": {"r²SCAN": 1.66}}, {"hop": 2, "between_forms": ["C", "C"], "atoms_that_move_A": [["C", 2.62]], "C_at_the_top": {"height_A": -3.53, "neighbours_A": {"Cu": [1.87, 1.88, 2.02, 2.04, 2.09, 2.13]}, "next_atom_beyond_those_A": 2.57, "Voronoi_volume_A3": 8.0, "Bader_charge_e": -0.94}, "top_over_its_two_ends_eV": {"r²SCAN": [0.65, 0.65]}, "top_over_the_lowest_form_eV": {"r²SCAN": 1.76}}], "lowest_route_along_[-101]": {"hops_in_a_repeat": 4, "repeat_A": {"[-101]": 3.79, "[1-21]": 6.57}, "highest_hop": 2, "migration_barrier_eV": {"r²SCAN": 1.76, "PBEsol": 1.62, "RPBE": 1.52}}, "lowest_route_along_[1-21]": {"hops_in_a_repeat": 4, "repeat_A": {"[-101]": 3.79, "[1-21]": 6.57}, "highest_hop": 2, "migration_barrier_eV": {"r²SCAN": 1.76, "PBEsol": 1.62, "RPBE": 1.52}}}], "result": {"in the perfect crystal": {"carried_in_r²SCAN_by": "C as an interstitial", "activation_energy_eV": {"r²SCAN": 1.16, "PBEsol": 1.2, "RPBE": 1.06}}, "along [-101]": {"carried_in_r²SCAN_by": "C as an interstitial", "activation_energy_eV": {"r²SCAN": 1.76, "PBEsol": 1.62, "RPBE": 1.52}}, "along [1-21]": {"carried_in_r²SCAN_by": "C as an interstitial", "activation_energy_eV": {"r²SCAN": 1.76, "PBEsol": 1.62, "RPBE": 1.52}}, "segregation_energy_eV_negative_if_bound": {"r²SCAN": -1.14, "PBEsol": -0.99, "RPBE": -0.98}, "easiest_top_over_the_lowest_state_in_the_perfect_crystal_eV": {"r²SCAN": 0.62, "PBEsol": 0.63, "RPBE": 0.53}, "easiest_direction_less_the_perfect_crystal_eV": {"r²SCAN": 0.6, "PBEsol": 0.42, "RPBE": 0.46}, "agreement": "The methods agree on the sign. In r²SCAN, PBEsol and RPBE the activation energy is higher along the interface. They span 0.18 eV, or 30% of the largest.", "with_the_segregation_energy_counted": {"about": "That difference plus the segregation energy is the change in the activation energy of the flux of C, while it's dilute and in equilibrium with the perfect crystal. A strongly bound one soon fills its sites, and then gains less.", "easiest_direction_less_the_perfect_crystal_eV": {"r²SCAN": -0.54, "PBEsol": -0.57, "RPBE": -0.53}, "agreement": "The methods agree on the sign. In r²SCAN, PBEsol and RPBE that flux has a lower activation energy along the interface. They span 0.04 eV, or 7% of the largest."}, "log10_rates": {"about": "The common logarithm of (kT/h) exp(−E/kT), per second, with that activation energy as E. The prefactor is assumed, and entropies and correlation are left out, so it may be off by a few powers of ten.", "at_100_C": {"easiest direction": {"r²SCAN": -10.9, "PBEsol": -9.0, "RPBE": -7.6, "spread": 3.3}, "perfect crystal": {"r²SCAN": -2.8, "PBEsol": -3.3, "RPBE": -1.4, "spread": 1.9}}, "at_400_C": {"easiest direction": {"r²SCAN": -0.0, "PBEsol": 1.0, "RPBE": 1.8, "spread": 1.8}, "perfect crystal": {"r²SCAN": 4.5, "PBEsol": 4.2, "RPBE": 5.2, "spread": 1.0}}}}, "structures": {"of": "C as an interstitial, at the interface, relaxed in r²SCAN", "cell_A": [[7.5849, 0.0, 0.0], [-3.7924, 6.5687, 0.0], [0.0, 0.0, 25.8632]], "interface_at_z_A": 12.93, "symbols": "Cu Cu Cu Cu Cu Cu Cu Cu Cu Si Si Si N N N N Si Si Si N N N N Cu Cu Cu Cu Cu Cu Cu Cu Cu Cu Cu Cu Cu Cu Cu Cu Cu Cu Cu Cu Cu Cu Cu Cu Cu Cu Cu Cu Cu Cu Cu Cu Cu Cu Cu Cu Cu Cu Cu Cu Cu Cu Cu Cu Cu Cu Cu Cu Cu Cu Cu Si Si Si N N N N Si Si Si N N N N Si Si Si N N N N Si Si Si N N N N Si Si Si N N N N Si Si Si N N N N C", "lowest_form_A": [[2.53, 3.04, 25.83], [1.3, 5.21, 25.47], [3.7, 0.68, 25.83], [5.16, 2.87, 25.83], [3.75, 5.14, 25.85], [6.37, 0.77, 25.85], [0.07, 2.86, 25.47], [-1.35, 5.09, 25.47], [1.28, 0.68, 25.85], [0.22, 2.67, 22.4], [1.38, 5.42, 22.4], [-1.58, 5.06, 22.4], [0.01, 4.39, 22.44], [6.22, 1.98, 22.35], [2.78, 4.4, 22.35], [2.4, 0.21, 22.35], [3.6, 3.95, 23.8], [2.38, 1.15, 23.8], [5.42, 1.49, 23.8], [3.8, 2.2, 23.8], [-2.41, 4.61, 23.84], [1.02, 2.18, 23.84], [1.41, 6.37, 23.84], [3.8, 2.18, 1.98], [2.5, 4.39, 1.97], [1.27, 6.54, 1.94], [-1.21, 2.2, 1.97], [-2.51, 4.36, 1.95], [0.01, -0.01, 2.01], [1.27, 2.19, 1.96], [0.01, 4.37, 1.67], [-1.26, 6.51, 1.96], [5.08, 1.43, 4.01], [3.8, 3.63, 4.02], [2.53, 5.81, 4.03], [0.02, 1.44, 4.04], [-1.24, 3.63, 3.99], [-2.52, 5.8, 4.03], [2.53, 1.42, 4.01], [1.26, 3.63, 3.99], [0.02, 5.78, 3.98], [0.01, 2.88, 6.09], [-1.25, 5.07, 6.07], [1.27, 0.68, 6.09], [2.53, 2.88, 6.07], [1.27, 5.06, 6.08], [3.81, 0.67, 6.06], [5.07, 2.88, 6.06], [3.8, 5.07, 6.09], [6.33, 0.68, 6.08], [1.27, 2.13, 8.15], [0.02, 4.32, 8.15], [2.54, -0.04, 8.14], [3.8, 2.12, 8.11], [2.53, 4.31, 8.17], [5.07, -0.06, 8.13], [6.34, 2.12, 8.15], [-2.51, 4.32, 8.11], [-0.0, -0.05, 8.17], [2.57, 1.41, 10.21], [1.23, 3.58, 10.28], [0.01, 5.78, 10.16], [5.05, 1.37, 10.2], [3.86, 3.57, 10.16], [2.51, 5.74, 10.23], [-0.01, 1.38, 10.29], [-1.24, 3.59, 10.17], [-2.5, 5.73, 10.15], [2.68, 2.93, 12.22], [6.3, 0.52, 12.27], [5.16, 2.86, 12.22], [3.99, 4.98, 12.24], [1.32, 0.5, 12.19], [3.88, 0.57, 12.25], [0.19, 2.71, 13.55], [1.36, 5.47, 13.64], [-1.63, 5.07, 13.65], [-0.03, 4.42, 13.55], [6.22, 1.99, 13.66], [2.71, 4.38, 13.66], [2.52, 0.18, 13.7], [3.57, 3.93, 15.09], [2.41, 1.19, 15.08], [5.38, 1.53, 15.09], [3.79, 2.22, 15.03], [-2.44, 4.63, 15.13], [1.01, 2.2, 15.04], [1.41, 6.38, 15.13], [0.2, 2.68, 16.52], [1.38, 5.42, 16.57], [-1.59, 5.09, 16.56], [-0.0, 4.4, 16.52], [6.2, 1.98, 16.55], [2.78, 4.4, 16.56], [2.38, 0.25, 16.55], [3.6, 3.92, 18.01], [2.41, 1.18, 18.0], [5.38, 1.52, 18.0], [3.8, 2.21, 18.0], [-2.41, 4.63, 18.01], [1.01, 2.2, 17.99], [1.41, 6.37, 18.02], [0.21, 2.68, 19.46], [1.39, 5.42, 19.47], [-1.58, 5.08, 19.47], [0.0, 4.39, 19.47], [6.21, 1.97, 19.46], [2.79, 4.41, 19.46], [2.38, 0.23, 19.46], [3.6, 3.92, 20.91], [2.41, 1.18, 20.91], [5.38, 1.51, 20.91], [3.8, 2.2, 20.93], [-2.4, 4.62, 20.92], [1.01, 2.19, 20.92], [1.41, 6.36, 20.93], [0.84, 2.34, 11.82]], "top_of_the_easiest_route_A": [[2.53, 3.04, 25.83], [1.3, 5.21, 25.47], [3.7, 0.68, 25.83], [5.16, 2.87, 25.83], [3.75, 5.14, 25.85], [6.37, 0.77, 25.85], [0.07, 2.86, 25.47], [-1.35, 5.09, 25.47], [1.28, 0.68, 25.85], [0.22, 2.67, 22.4], [1.38, 5.42, 22.4], [-1.58, 5.06, 22.4], [0.01, 4.39, 22.44], [6.22, 1.98, 22.35], [2.78, 4.4, 22.35], [2.4, 0.21, 22.35], [3.6, 3.95, 23.8], [2.38, 1.15, 23.8], [5.42, 1.49, 23.8], [3.8, 2.2, 23.8], [-2.41, 4.61, 23.84], [1.02, 2.18, 23.84], [1.41, 6.37, 23.84], [3.78, 2.19, 1.96], [2.48, 4.41, 1.95], [1.25, 6.56, 1.94], [-1.23, 2.21, 1.96], [-2.52, 4.37, 1.94], [-0.0, 0.0, 2.0], [1.26, 2.2, 1.94], [-0.01, 4.38, 1.67], [-1.27, 6.52, 1.96], [5.03, 1.46, 3.99], [3.77, 3.65, 3.98], [2.5, 5.83, 3.99], [-0.01, 1.46, 4.0], [-1.27, 3.66, 3.99], [-2.54, 5.82, 4.01], [2.51, 1.44, 3.99], [1.22, 3.65, 3.96], [-0.02, 5.81, 3.98], [-0.03, 2.91, 6.06], [-1.29, 5.1, 6.11], [1.24, 0.72, 6.03], [2.49, 2.9, 6.03], [1.23, 5.09, 6.05], [3.74, 0.7, 6.07], [5.02, 2.92, 6.06], [3.76, 5.08, 6.02], [6.25, 0.73, 5.98], [1.26, 2.16, 8.09], [0.02, 4.33, 8.15], [2.45, -0.06, 8.3], [3.77, 2.14, 8.12], [2.51, 4.32, 8.1], [5.0, -0.03, 8.09], [6.28, 2.16, 8.08], [-2.55, 4.35, 8.18], [-0.14, 0.03, 7.92], [2.68, 1.4, 10.28], [1.4, 3.5, 10.16], [0.28, 5.69, 10.21], [5.14, 1.36, 10.2], [3.93, 3.54, 10.24], [2.71, 5.71, 10.2], [0.18, 1.22, 10.14], [-1.03, 3.39, 10.16], [-2.0, 5.46, 10.92], [2.52, 2.94, 12.28], [6.3, 0.6, 12.25], [5.2, 2.96, 12.24], [3.87, 5.09, 12.38], [1.23, 0.89, 12.31], [3.85, 0.57, 12.26], [0.3, 2.66, 13.64], [1.37, 5.48, 13.65], [-1.6, 5.05, 13.6], [0.02, 4.38, 13.52], [6.26, 2.04, 13.66], [2.68, 4.35, 13.71], [2.5, 0.18, 13.69], [3.6, 3.92, 15.1], [2.45, 1.16, 15.11], [5.42, 1.53, 15.09], [3.83, 2.21, 15.03], [-2.4, 4.62, 15.11], [1.05, 2.18, 15.14], [1.43, 6.38, 15.14], [0.22, 2.68, 16.57], [1.41, 5.42, 16.57], [-1.56, 5.08, 16.56], [0.02, 4.39, 16.53], [6.22, 1.98, 16.57], [2.81, 4.4, 16.57], [2.42, 0.23, 16.57], [3.61, 3.92, 18.02], [2.42, 1.17, 18.02], [5.39, 1.52, 18.01], [3.81, 2.2, 18.0], [-2.39, 4.62, 18.01], [1.02, 2.19, 18.03], [1.42, 6.36, 18.02], [0.21, 2.68, 19.48], [1.4, 5.42, 19.48], [-1.57, 5.07, 19.47], [0.01, 4.39, 19.48], [6.22, 1.97, 19.47], [2.8, 4.41, 19.47], [2.4, 0.22, 19.47], [3.61, 3.91, 20.91], [2.41, 1.17, 20.92], [5.38, 1.51, 20.91], [3.8, 2.2, 20.94], [-2.4, 4.62, 20.92], [1.02, 2.19, 20.93], [1.41, 6.36, 20.93], [0.78, -0.68, 9.4]]}, "run_times": ["search for forms and paths on the learned potential PET-MAD, 11 runs (108 to 117 atoms): 2 to 241 s each on 8 vCPUs (AMD EPYC, Intel Xeon).", "search for forms and paths on the learned potential PET-MAD (117 atoms): 1,381 s on 16 vCPUs (AMD EPYC).", "r²SCAN relaxations of forms, paths and saddles in the DFT code, 12 runs (108 to 117 atoms): 224 to 1,654 s each on 8 vCPUs (AMD EPYC, Intel Xeon).", "r²SCAN single point, with a search for lower electronic states, in the DFT code, 4 runs (108 to 116 atoms): 640 to 824 s each on 16 vCPUs (Intel Xeon, Intel Xeon 6975P-C).", "PBEsol stresses of the perfect crystal, for its lattice, in the DFT code (1 atoms): 4 s on 16 vCPUs (AMD EPYC).", "PBEsol single point, with a search for lower electronic states, in the DFT code, 4 runs (108 to 116 atoms): 250 to 488 s each on 16 vCPUs (AMD EPYC, Intel Xeon).", "RPBE stresses of the perfect crystal, for its lattice, in the DFT code (1 atoms): 5 s on 16 vCPUs (AMD EPYC).", "RPBE single point, with a search for lower electronic states, in the DFT code, 4 runs (108 to 116 atoms): 396 to 832 s each on 16 vCPUs (AMD EPYC 9755, Intel Xeon).", "r²SCAN single point, with a search for lower electronic states, in the DFT code, 6 runs (108 to 117 atoms): 29 to 42 s each on one H100.", "PBEsol single point, with a search for lower electronic states, in the DFT code, 3 runs (108 to 117 atoms): 19 to 26 s each on one H100.", "RPBE single point, with a search for lower electronic states, in the DFT code, 3 runs (108 to 117 atoms): 23 to 26 s each on one H100.", "r²SCAN single point, with a search for lower electronic states, in the DFT code (116 atoms): 39 s on one H200.", "PBEsol single point, with a search for lower electronic states, in the DFT code (116 atoms): 24 s on one H200.", "RPBE single point, with a search for lower electronic states, in the DFT code (116 atoms): 19 s on one H200."]}